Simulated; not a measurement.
{"formula": "Zn2GeAs4", "space_group": "Pnma", "property": "elastic stiffness", "method": {"name": "r²SCAN, from the stresses under strains of about 1% with the atoms relaxed, at 0 K", "program": "dft", "known_error": "In our tests of r²SCAN on semiconductors and insulators without moments, the bulk modulus was typically 6% from the measured one (167 crystals), and the shear modulus 4%, mostly too high (57)."}, "notes": ["The constants are the independent ones, in Voigt's notation, with x along a and y in the plane of a and b.", "The first three moduli are a polycrystal's, as Hill's means of Reuss's and Voigt's bounds, and they give the sound speeds and the Debye temperature. The hydrostatic bulk modulus is a single crystal's, in the limit of zero pressure. The minimum conductivity is Cahill's estimate of what vibrations alone would carry in the same solid fully disordered, at high temperature, and isn't the crystal's.", "An elastically stable crystal can still have unstable vibrations."], "values": {"bulk_modulus_GPa": 59.0, "shear_modulus_GPa": 33.1, "young_modulus_GPa": 83.6, "poisson_ratio": 0.26, "elastically_stable": true, "elastic_constants_GPa": {"C11": 102, "C12": 24.1, "C13": 35.5, "C22": 116, "C23": 46.7, "C33": 103, "C44": 40.7, "C55": 36.5, "C66": 21.8}, "density_g_per_cm3": 5.5, "hydrostatic_bulk_modulus_GPa": 58.8, "bulk_modulus_bounds_GPa": [58.8, 59.3], "shear_modulus_bounds_GPa": [32.0, 34.1], "universal_anisotropy_index": 0.33, "bulk_over_shear_modulus": 1.78, "young_moduli_along_x_y_z_GPa": [89.5, 94.1, 76.9], "linear_compressibilities_along_x_y_z_per_TPa": [6.79, 5.17, 5.05], "longitudinal_sound_speed_km_per_s": 4.33, "transverse_sound_speed_km_per_s": 2.45, "mean_sound_speed_km_per_s": 2.73, "debye_temperature_K": 291, "minimum_lattice_thermal_conductivity_W_per_m_K": 0.66}, "structure": {"cell": {"a": 6.918, "b": 7.42, "c": 11.838}, "sites": [["Zn", "8d", 0.0913, 0.012, 0.1257], ["Ge", "4c", 0.4172, 0.25, 0.9149], ["As", "4c", 0.0761, 0.25, 0.9711], ["As", "4c", 0.1104, 0.25, 0.4124], ["As", "8d", 0.0613, 0.5079, 0.6844]], "relaxed_in": "r²SCAN", "starting_structure": "a guess, made by putting other elements into another crystal's structure, and relaxing or resizing it with learned potentials"}, "ground_state": {"method": "r²SCAN", "program": "dft", "energy_above_hull_meV_per_atom": 59, "magnetic_order": "none"}, "notes_on_the_results": {"notes": ["The remaining notes are on the crystal's structure and ground state.", "At its size, the gap in r²SCAN is typically 20 to 40% too narrow, by our tests, and can be under half the real one."]}, "run_times": {"this_property": ["r²SCAN relaxation in a fixed cell for the elastic constants, 7 runs (28 atoms, 90 k-points): from 53 s (4 steps) to 90 s (5 steps) on 16 vCPUs (AMD EPYC), summing to 8.6 min.", "r²SCAN single point for the elastic constants (28 atoms, 90 k-points): 14 s on 16 vCPUs (AMD EPYC).", "Together these used 2.4 vCPU-hours."]}}